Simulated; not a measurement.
{"series": "Selective deposition: HfCp₂Cl₂ [dichlorobis(cyclopentadienyl)hafnium] on a layer of each inhibitor on bare W(110)", "what_changes": "the inhibitor", "about": "These values are gathered from the members' own records, and the series may have further members that aren't given here. A pair of members is compared in the methods that have both. The methods disagree on it if two put it in opposite orders, each by more than any stated margin, and it's otherwise too close to tell if one is within that margin. Signs are counted likewise. A percentage is null where the mean size is within the margin. Agreement between methods doesn't show that they're right.", "quantities": [{"quantity": "the whole precursor's adsorption energy on the full layer, in eV", "methods_and_checks": ["Plane-wave PAW DFT on slabs in the DFT code. Learned potentials proposed the structures, r²SCAN+rVV10 converged them, and any other method is a single point on those. Energies have no zero-point terms. Each member has the fastest of its searched reactions, by transition-state theory at 250 °C and 10 Pa, so the sort can change along the series. A product can fall back until its by-product leaves, or until a further step uses it up, which is assumed to take a second. An H atom that splits off an arriving molecule on a metal is assumed not to return. The layer is one packing in a small periodic cell, on an ideal slab, and a missing molecule repeats in every cell. A real layer has a range of gaps, and boundaries and dirt, and can spread aside to make room. A co-reactant can also change it, as by hydrolysing a silane's remaining ligands. So these numbers don't say whether a real film grows. No barrier in a layer has been checked against a measurement. Forty cases on layers were searched again, from another seed and with twice the effort. In r²SCAN+rVV10, 76 bound states moved by 0.06 eV on average (5% of the binding), and three were lower by 0.2 to 0.9 eV. 126 reactions' tops moved by 0.15 eV (13% of their mean distance from the gas's level): 12 were lower by 0.2 to 1.3 eV, and 14 higher by 0.2 to 1.0. So the fastest rate at 250 °C moved over a hundredfold on 17 of 75 faces. Both searches share their potentials and their rules for sites, and can miss the same path. These are calculated steps on ideal slabs, and no forecast of whether or where a film grows, even where the methods agree. A rule that we built on such steps called 22 of 50 published cases of selective deposition rightly (44%), where always saying “no selectivity” gets 25."], "members": [{"member": "AcOH [acetic acid]", "r²SCAN+rVV10": -0.55, "rev-vdW-DF2": -0.46, "optB88-vdW": -0.66}, {"member": "BuSH [butanethiol]", "r²SCAN+rVV10": -0.38, "rev-vdW-DF2": -0.34, "optB88-vdW": -0.52}, {"member": "Hacac [acetylacetone (enol)]", "r²SCAN+rVV10": -0.54, "rev-vdW-DF2": -0.45, "optB88-vdW": -0.66}, {"member": "SiMe₂(NMe₂)₂ [bis(dimethylamino)dimethylsilane]", "r²SCAN+rVV10": -0.46, "rev-vdW-DF2": -0.33, "optB88-vdW": -0.53}, {"member": "SiMe₃(NMe₂) [(dimethylamino)trimethylsilane]", "r²SCAN+rVV10": -0.56, "rev-vdW-DF2": -0.5, "optB88-vdW": -0.76}]}, {"quantity": "the energy of the fastest reaction's top on the full layer, from the reactants, in eV", "methods_and_checks": ["Plane-wave PAW DFT on slabs in the DFT code. Learned potentials proposed the structures, r²SCAN+rVV10 converged them, and any other method is a single point on those. Energies have no zero-point terms. Each member has the fastest of its searched reactions, by transition-state theory at 250 °C and 10 Pa, so the sort can change along the series. A product can fall back until its by-product leaves, or until a further step uses it up, which is assumed to take a second. An H atom that splits off an arriving molecule on a metal is assumed not to return. The layer is one packing in a small periodic cell, on an ideal slab, and a missing molecule repeats in every cell. A real layer has a range of gaps, and boundaries and dirt, and can spread aside to make room. A co-reactant can also change it, as by hydrolysing a silane's remaining ligands. So these numbers don't say whether a real film grows. No barrier in a layer has been checked against a measurement. Forty cases on layers were searched again, from another seed and with twice the effort. In r²SCAN+rVV10, 76 bound states moved by 0.06 eV on average (5% of the binding), and three were lower by 0.2 to 0.9 eV. 126 reactions' tops moved by 0.15 eV (13% of their mean distance from the gas's level): 12 were lower by 0.2 to 1.3 eV, and 14 higher by 0.2 to 1.0. So the fastest rate at 250 °C moved over a hundredfold on 17 of 75 faces. Both searches share their potentials and their rules for sites, and can miss the same path. These are calculated steps on ideal slabs, and no forecast of whether or where a film grows, even where the methods agree. A rule that we built on such steps called 22 of 50 published cases of selective deposition rightly (44%), where always saying “no selectivity” gets 25."], "members": [{"member": "AcOH [acetic acid]", "note": "[C₂H₃O₂]* + HfCp₂Cl₂ → Cl* + [C₂H₃O₂]Hf(C₅H₅)₂Cl*, where the inhibitor's group is in square brackets. Its top is a constrained structure, and no saddle.", "r²SCAN+rVV10": 4.89, "rev-vdW-DF2": 5.17, "optB88-vdW": 4.88}, {"member": "BuSH [butanethiol]", "note": "[C₄H₉S]* + HfCp₂Cl₂ → Cl* + [C₄H₉S]Hf(C₅H₅)₂Cl, where the inhibitor's group is in square brackets. Its top is a constrained structure, and no saddle. ", "r²SCAN+rVV10": 5.67, "rev-vdW-DF2": 5.96, "optB88-vdW": 5.56}, {"member": "SiMe₂(NMe₂)₂ [bis(dimethylamino)dimethylsilane]", "note": "HfCp₂Cl₂ → C₁₀H₉Cl₂Hf* + H*, by C–H scission. Somewhere on its path inhibitors have moved across the face, with no barrier calculated for that.", "r²SCAN+rVV10": 0.99, "rev-vdW-DF2": 1.17, "optB88-vdW": 1.01}, {"member": "SiMe₃(NMe₂) [(dimethylamino)trimethylsilane]", "note": "HfCp₂Cl₂ → C₁₀H₉Cl₂Hf* + H*, by C–H scission. Its top is a constrained structure, and no saddle. Somewhere on its path inhibitors have moved across the face, with no barrier calculated for that.", "r²SCAN+rVV10": -0.01, "rev-vdW-DF2": 0.15, "optB88-vdW": -0.19}]}, {"quantity": "the whole precursor's adsorption energy on the layer with one molecule missing, in eV", "methods_and_checks": ["Plane-wave PAW DFT on slabs in the DFT code. Learned potentials proposed the structures, r²SCAN+rVV10 converged them, and any other method is a single point on those. Energies have no zero-point terms. Each member has the fastest of its searched reactions, by transition-state theory at 250 °C and 10 Pa, so the sort can change along the series. A product can fall back until its by-product leaves, or until a further step uses it up, which is assumed to take a second. An H atom that splits off an arriving molecule on a metal is assumed not to return. The layer is one packing in a small periodic cell, on an ideal slab, and a missing molecule repeats in every cell. A real layer has a range of gaps, and boundaries and dirt, and can spread aside to make room. A co-reactant can also change it, as by hydrolysing a silane's remaining ligands. So these numbers don't say whether a real film grows. No barrier in a layer has been checked against a measurement. Forty cases on layers were searched again, from another seed and with twice the effort. In r²SCAN+rVV10, 76 bound states moved by 0.06 eV on average (5% of the binding), and three were lower by 0.2 to 0.9 eV. 126 reactions' tops moved by 0.15 eV (13% of their mean distance from the gas's level): 12 were lower by 0.2 to 1.3 eV, and 14 higher by 0.2 to 1.0. So the fastest rate at 250 °C moved over a hundredfold on 17 of 75 faces. Both searches share their potentials and their rules for sites, and can miss the same path. These are calculated steps on ideal slabs, and no forecast of whether or where a film grows, even where the methods agree. A rule that we built on such steps called 22 of 50 published cases of selective deposition rightly (44%), where always saying “no selectivity” gets 25."], "members": [{"member": "AcOH [acetic acid]", "r²SCAN+rVV10": -0.44, "rev-vdW-DF2": -0.38, "optB88-vdW": -0.56}, {"member": "BuSH [butanethiol]", "r²SCAN+rVV10": -0.63, "rev-vdW-DF2": -0.56, "optB88-vdW": -0.84}, {"member": "Hacac [acetylacetone (enol)]", "r²SCAN+rVV10": -2.06, "rev-vdW-DF2": -1.7, "optB88-vdW": -1.64}, {"member": "SiMe₂(NMe₂)₂ [bis(dimethylamino)dimethylsilane]", "r²SCAN+rVV10": -2.02, "rev-vdW-DF2": -1.66, "optB88-vdW": -1.6}, {"member": "SiMe₃(NMe₂) [(dimethylamino)trimethylsilane]", "r²SCAN+rVV10": -1.88, "rev-vdW-DF2": -1.59, "optB88-vdW": -1.7}]}, {"quantity": "the energy of the fastest reaction's top on the layer with one molecule missing, from the reactants, in eV", "methods_and_checks": ["Plane-wave PAW DFT on slabs in the DFT code. Learned potentials proposed the structures, r²SCAN+rVV10 converged them, and any other method is a single point on those. Energies have no zero-point terms. Each member has the fastest of its searched reactions, by transition-state theory at 250 °C and 10 Pa, so the sort can change along the series. A product can fall back until its by-product leaves, or until a further step uses it up, which is assumed to take a second. An H atom that splits off an arriving molecule on a metal is assumed not to return. The layer is one packing in a small periodic cell, on an ideal slab, and a missing molecule repeats in every cell. A real layer has a range of gaps, and boundaries and dirt, and can spread aside to make room. A co-reactant can also change it, as by hydrolysing a silane's remaining ligands. So these numbers don't say whether a real film grows. No barrier in a layer has been checked against a measurement. Forty cases on layers were searched again, from another seed and with twice the effort. In r²SCAN+rVV10, 76 bound states moved by 0.06 eV on average (5% of the binding), and three were lower by 0.2 to 0.9 eV. 126 reactions' tops moved by 0.15 eV (13% of their mean distance from the gas's level): 12 were lower by 0.2 to 1.3 eV, and 14 higher by 0.2 to 1.0. So the fastest rate at 250 °C moved over a hundredfold on 17 of 75 faces. Both searches share their potentials and their rules for sites, and can miss the same path. These are calculated steps on ideal slabs, and no forecast of whether or where a film grows, even where the methods agree. A rule that we built on such steps called 22 of 50 published cases of selective deposition rightly (44%), where always saying “no selectivity” gets 25."], "members": [{"member": "AcOH [acetic acid]", "note": "HfCp₂Cl₂ → Hf(C₅H₅)₂Cl* + Cl*. Its top is a constrained structure, and no saddle. Its product has a HfC₁₀H₁₀Cl with no bond to the face or the layer. Whether that would stay wasn't calculated. Somewhere on its path inhibitors have moved across the face, with no barrier calculated for that.", "r²SCAN+rVV10": 1.43, "rev-vdW-DF2": 1.65, "optB88-vdW": 1.39}, {"member": "BuSH [butanethiol]", "note": "HfCp₂Cl₂ → Hf(C₅H₅)₂Cl* + Cl*. Its top is a constrained structure, and no saddle. Its product has a HfC₁₀H₁₀Cl with no bond to the face or the layer. Whether that would stay wasn't calculated. The single point of the reaction's top lies 0.18 eV below the run that made its structure, so the two are probably in different electronic states.", "r²SCAN+rVV10": 1.04, "rev-vdW-DF2": 1.09, "optB88-vdW": 0.79}, {"member": "Hacac [acetylacetone (enol)]", "note": "No further reaction was searched, since in the learned potential the precursor reacts freely with the face itself. The products of scission of its Hf–Cl bond didn't keep their bonds as DFT relaxed them."}, {"member": "SiMe₂(NMe₂)₂ [bis(dimethylamino)dimethylsilane]", "note": "No further reaction was searched, since in the learned potential the precursor reacts freely with the face itself. The products of scission of its Hf–Cl bond didn't keep their bonds as DFT relaxed them."}, {"member": "SiMe₃(NMe₂) [(dimethylamino)trimethylsilane]", "note": "HfCp₂Cl₂ → Hf(C₅H₅)₂Cl* + Cl*. It's taken to have no barrier, which DFT didn't test."}]}]}